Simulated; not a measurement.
{"property": "segregation of a dopant, solute or vacancy to a planar fault", "host": "GaSb", "host_structure": "zinc-blende", "fault": "intrinsic stacking fault on (1 1 1)", "guest": "Fe on a site of Ga, neutral", "series": ["Guests on sites of Ga at the intrinsic stacking fault on (1 1 1) in zinc-blende GaSb"], "definition": "A segregation energy is that of the cell with the guest at a site, less that with it at the reference, 13.7 Å from the fault's middle. A negative one means that the fault binds the guest. The record is for this charge alone, which needn't be the stable one.", "method": "r²SCAN, with plane waves and PAW, in a fixed periodic cell of 192 sites, in which the faults lie 28 Å apart and the guest 15.0 Å from its images. The learned potential PET-MAD, which knows no charge, relaxed 20 starts, with the guest or its neighbours pushed off each site. r²SCAN relaxed every atom, from each ideal site, shaken and without symmetry. The plane waves faded out smoothly about a cutoff of 510 eV, with Gaussian smearing of 0.01 eV, and energies are taken to zero width. The k-mesh was 2×2×1, shifted off Γ. The DFT code's search for lower electronic states ran on each final structure, and included magnetic ones. HSE06 and PBEsol repeated the main sites as single points on r²SCAN's structures, at 390 and 390 eV. The structures were scaled by 0.997 for PBEsol, which brings the pure host to that functional's own volume. There is no spin–orbit coupling, and no vibration or temperature. Neighbours are listed out to 3.24 Å, or to 1.22 times the nearest one's distance if that is more.", "known_errors": "No segregation energy has been checked against a measurement. Wider or longer cells moved ten guests' energies by 0.003 eV (3%) on average, and at most by 0.019. A search with about three times the starts, and harder shakes, changed one of 32 cases drawn at random by over 0.01 eV: an interstitial H, by 0.08. None of those guests had a lone pair.", "doubts": ["Some of these results are doubtful; see the notes after them."], "segregation_energy_on_the_site_nearest_the_fault's_middle_eV": {"r2SCAN": -0.042, "HSE06": -0.059, "PBEsol": -0.058}, "agreement": "The methods agree on the sign. They span 0.017, or 32% of their mean size.", "sites": [{"height_ang": 0.45, "segregation_energy_eV": {"r2SCAN": -0.042, "HSE06": -0.059, "PBEsol": -0.058}, "r2SCAN": {"without_the_guest": {"stacking": "hexagonal", "neighbours_ang": "3 Sb at 2.658, 1 Sb at 2.669", "bader_charge_e": 0.38}, "neighbours_ang": "1 Sb at 2.619, 3 Sb at 2.625", "move_off_the_site_ang": 0.0, "bader_charge_e": 0.56, "moment_muB": 3.58, "gap_on_a_mesh_that_misses_the_band_edges_eV": 0.42}}, {"height_ang": -3.12, "segregation_energy_eV": {"r2SCAN": -0.033, "HSE06": -0.047, "PBEsol": -0.045}, "r2SCAN": {"without_the_guest": {"stacking": "hexagonal", "neighbours_ang": "3 Sb at 2.656, 1 Sb at 2.670", "bader_charge_e": 0.38}, "neighbours_ang": "1 Sb at 2.615, 3 Sb at 2.623", "move_off_the_site_ang": 0.01, "bader_charge_e": 0.56, "moment_muB": 3.58, "gap_on_a_mesh_that_misses_the_band_edges_eV": 0.42}}, {"height_ang": 4.0, "segregation_energy_eV": {"r2SCAN": -0.009}, "r2SCAN": {"without_the_guest": {"stacking": "cubic", "neighbours_ang": "4 Sb at 2.656", "bader_charge_e": 0.38}, "neighbours_ang": "4 Sb at 2.621", "move_off_the_site_ang": 0.01, "bader_charge_e": 0.56, "moment_muB": 3.59, "gap_on_a_mesh_that_misses_the_band_edges_eV": 0.43}}, {"height_ang": 11.08, "segregation_energy_eV": {"r2SCAN": 0.0}, "r2SCAN": {"without_the_guest": {"stacking": "cubic", "neighbours_ang": "4 Sb at 2.655", "bader_charge_e": 0.38}, "neighbours_ang": "4 Sb at 2.619", "move_off_the_site_ang": 0.0, "bader_charge_e": 0.55, "moment_muB": 3.58, "gap_on_a_mesh_that_misses_the_band_edges_eV": 0.46}}, {"height_ang": -13.74, "role": "the reference", "stands_at_eV": 0.0, "r2SCAN": {"without_the_guest": {"stacking": "cubic", "neighbours_ang": "4 Sb at 2.655", "bader_charge_e": 0.38}, "neighbours_ang": "4 Sb at 2.619", "move_off_the_site_ang": 0.0, "bader_charge_e": 0.55, "moment_muB": 3.58, "gap_on_a_mesh_that_misses_the_band_edges_eV": 0.48}}], "change_in_the_fault's_energy_for_each_percent_of_those_sites_mJ_per_m2": {"about": "It's an estimate for dilute guests spread at random, with no segregation. One part sums the energies on the 3 atomic planes of Ga nearest the fault, and is uncertain by about 0.1, from the reference alone. The other is from the clean fault's energies in the DFT code under biaxial strains of ±2%, as each per cent changes the lattice by −0.01%, taken as alike along all axes.", "r2SCAN": -0.9, "its_parts": {"from_the_sites": -0.8, "from_the_lattice": -0.1}}, "relaxation_volume_at_the_reference_from_the_cell's_pressure_r2SCAN_ang3": -1.8, "clean_fault_r2SCAN": {"energy_mJ_per_m2": 48.8, "expansion_along_the_normal_ang": 0.031, "volume_for_each_site_ang3": 28.86}, "perfect_crystal_r2SCAN": {"space_group": "F-43m (216)", "unstrained_cell_to_which_the_indices_refer": {"a_ang": 6.132, "b_ang": 6.132, "c_ang": 6.132, "alpha": 90.0, "beta": 90.0, "gamma": 90.0}, "bulk_modulus_at_fixed_shape_and_sites_GPa": 54, "unstrained_gap_eV": 0.42}, "structures_r2SCAN": {"about": "The atoms are those nearest the guest, in Å from it, with z along the fault's normal.", "cell_ang": [[13.009, -7.511, 0.0], [0.0, 15.021, 0.0], [0.0, 0.0, 28.356]], "at_a_height_of_0.45_ang": ["Fe 0.000 0.000 0.000", "Sb 0.002 0.001 2.619", "Sb 0.000 2.472 -0.886", "Sb 2.141 -1.235 -0.886", "Sb -2.141 -1.237 -0.887", "Ga -4.331 -0.008 -0.007", "Ga 2.160 3.755 -0.007", "Ga 4.332 -0.008 -0.007", "Ga -2.172 -3.748 -0.006", "Ga 2.172 -3.748 -0.006", "Ga -2.160 3.755 -0.006", "Ga -2.155 -1.244 3.558", "Ga 0.002 2.493 3.557", "Ga 2.160 -1.245 3.557", "Ga -2.173 -1.254 -3.554", "Ga 0.001 2.510 -3.554", "Ga 2.174 -1.255 -3.554", "Sb 0.000 0.000 -4.446"], "at_the_reference": ["Fe 0.000 0.000 0.000", "Sb 0.001 0.001 2.618", "Sb 2.139 1.236 -0.869", "Sb 0.000 -2.470 -0.870", "Sb -2.139 1.235 -0.871", "Ga 0.001 -2.507 -3.528", "Ga 2.174 1.255 -3.527", "Ga -2.171 1.255 -3.528", "Ga -2.158 -1.245 3.542", "Ga -2.159 -3.755 -0.003", "Ga 2.160 -3.754 -0.003", "Ga -4.331 0.009 -0.003", "Ga 2.161 -1.245 3.542", "Ga 0.001 2.495 3.541", "Ga -2.172 3.748 -0.003", "Ga 2.173 3.749 -0.003", "Ga 4.333 0.009 -0.002"]}, "notes_on_the_results": {"doubts": ["In HSE06 the DFT code warned of gap_may_close. That is a numerical caution on a cell with little or no gap, and not a finding."]}, "run_times": ["r²SCAN relaxation of the perfect crystal, in the DFT code (2 atoms): 9 s on 8 vCPUs (AMD EPYC).", "r²SCAN relaxation of a fault, with single points of it and of the perfect crystal, in the DFT code (16 atoms): 70 s on 16 vCPUs (AMD EPYC).", "a search of a guest's sites and forms on the learned potential PET-MAD (192 atoms): 109 s on 16 vCPUs (AMD EPYC).", "r²SCAN runs of the wide cell without a guest, in the DFT code, 2 runs (192 atoms): 142 to 234 s each on 16 vCPUs (AMD EPYC, AMD EPYC 9755).", "r²SCAN relaxation and single point of a guest at one site, in the DFT code, 5 runs (192 atoms): 73 to 78 s each on one H100.", "HSE06 single points on r²SCAN's structures, in the DFT code (192 atoms): 737 s on one H100.", "PBEsol search for the perfect crystal's volume, in the DFT code (2 atoms): 5 s on 8 vCPUs (AMD EPYC).", "PBEsol single points on r²SCAN's structures, in the DFT code, 3 runs (192 atoms): 755 to 4,043 s each on 16 vCPUs (AMD EPYC, Intel Xeon)."]}